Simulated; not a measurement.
{"title": "Ordered monolayers of R–COOH (R = octadecyl) on bare rutile SnO₂(110)", "method": "Plane-wave PAW DFT in VASP 6.6.1, at 0 K with no vibrations. rev-vdW-DF2 relaxed the structures, and r²SCAN+rVV10, optB88-vdW and BEEF-vdW are single points on those. The three vdW-DFs use VASP's recommended PAW datasets at 500 eV, and r²SCAN+rVV10 harder ones at 600 eV. The single points have real-space projectors, a dipole correction and on a metal a finer mesh of k-points than the relaxations. Smearing is Gaussian, of 0.15 eV on a metal and otherwise 0.03, and energies are extrapolated to none. At each density, rigid molecules with extended chains were packed from random starts, the learned potential PET-MAD-S with D3 relaxed and varied the best of those, and DFT relaxed the lowest few. The free molecule is the lowest of up to four conformers, with its chain extended. A second search on the potential began from the lowest arrangements of the heads and their protons that it had found with ethyl tails.", "known_errors": "This kind of calculation missed our marks against measured monolayers, each of which was compared at its measured density, or else at the one with the lowest energy per molecule. For 33 layers the change of work function was off by 0.5 to 0.6 eV (69 to 87%, by the functional), mostly too negative, which is about as poor as guessing one value. Only 8 of those were measured from a clean face, and there rev-vdW-DF2 was off by 0.4 eV (56%). The tilts of 22 were off by 23° (109%), mostly too large. The thicknesses of 13 were off by 18%, and the densities of 18 by 19%, both mostly too small. The energies are unchecked. A second, harder search of 55 random layers found a packing over 0.1 eV lower for 3 of them, by up to 0.3 eV (16%). It moved their changes of work function, which depend strongly on the packing, by about 0.14 eV (12%) on average, and by up to 1.6 eV. Finer k-points moved 16 layers' energies by at most 0.02 eV (0.3% on average). The layer is a perfect crystal with at most three molecules in its cell, on a flat face. So small a cell can space the heads unevenly, which overstates a layer's crowding. A real layer has disordered chains, domains and pinholes, and may rebuild the face, as thiolates do on Cu, Ag and Au by binding adatoms. The search started from the stated form of the head, with acidic protons free to move, so another form may be lower. No barrier to forming the layer, or to its falling apart, was calculated. The energies leave out the entropy that a gas loses on binding, and any solvent, so they don't by themselves say which density forms. ", "face": {"name": "bare rutile SnO₂(110)", "made": "The slab was cut from the bulk crystal, with 4 trilayers, of which the lowest 2 are held. Its back is bare and relaxed. It keeps the lattice constants of r²SCAN+rVV10, and was relaxed again in each layer's own cell.", "caveat": "Binding on this face changes with the number of layers. On the bare slab, split water is bound about 0.1 eV (6%) more weakly than with five or six."}, "molecule": {"formula": "C₁₉H₃₈O₂", "smiles": "OC(=O)CCCCCCCCCCCCCCCCCC", "R": "octadecyl"}, "equation": "R–COOH → RCOO* + H*", "notation": "* marks what is on the face, and a negative energy is downhill from the clean face and the gas. The H* is on one of the face's anions. A tilt is from the face's normal, and the thickness runs from the clean face's highest atom to each molecule's highest, both other than H, and is averaged over the cell's molecules. The change of work function is that of the vacuum level over the face, against that under the slab. It leaves out band bending.", "layers": [{"molecules_per_nm²": 4.66, "area_per_molecule_Å²": 21.5, "molecules_in_the_cell": 2, "k_points": "3×3", "energy_of_the_equation_per_molecule_eV": {"rev-vdW-DF2": -3.29, "r²SCAN+rVV10": -3.56, "optB88-vdW": -4.03, "BEEF-vdW": -2.61}, "energy_per_area_in_rev-vdW-DF2_eV_per_nm²": -15.3, "change_of_work_function_eV": {"rev-vdW-DF2": -2.09, "r²SCAN+rVV10": -2.16, "optB88-vdW": -2.08, "BEEF-vdW": -2.02}, "tilt_of_each_tail_degrees": [38, 39], "thickness_Å": 20.2, "gauche_bonds_within_the_cell's_tails": 0, "each_molecule's_bonds_to_the_face_Å": ["O–Sn 2.17, O–Sn 2.17", "none"], "packings_relaxed_with_the_potential": 480, "DFT's_other_packings_above_it_eV_per_molecule": [0.08, 0.27], "notes_on_the_results": {"doubts": ["Not every molecule has a bond to the face, going by distances.", "Protons moved as it relaxed. In each cell the molecules have given 1 to the face, where by the equation they give 2. The values are of the relaxed structure."]}}, {"molecules_per_nm²": 3.11, "area_per_molecule_Å²": 32.2, "molecules_in_the_cell": 2, "k_points": "2×3", "energy_of_the_equation_per_molecule_eV": {"rev-vdW-DF2": -3.76, "r²SCAN+rVV10": -4.1, "optB88-vdW": -4.49, "BEEF-vdW": -3.12}, "energy_per_area_in_rev-vdW-DF2_eV_per_nm²": -11.7, "change_of_work_function_eV": {"rev-vdW-DF2": -1.73, "r²SCAN+rVV10": -1.78, "optB88-vdW": -1.73, "BEEF-vdW": -1.66}, "tilt_of_each_tail_degrees": [58, 58], "thickness_Å": 13.9, "gauche_bonds_within_the_cell's_tails": 0, "each_molecule's_bonds_to_the_face_Å": ["O–Sn 2.15", "O–Sn 2.15, O–Sn 2.18"], "packings_relaxed_with_the_potential": 480, "DFT's_other_packings_above_it_eV_per_molecule": [0.07, 0.12]}, {"molecules_per_nm²": 2.33, "area_per_molecule_Å²": 42.9, "molecules_in_the_cell": 1, "k_points": "3×3", "energy_of_the_equation_per_molecule_eV": {"rev-vdW-DF2": -3.88, "r²SCAN+rVV10": -4.29, "optB88-vdW": -4.57, "BEEF-vdW": -3.39}, "energy_per_area_in_rev-vdW-DF2_eV_per_nm²": -9.0, "change_of_work_function_eV": {"rev-vdW-DF2": -1.92, "r²SCAN+rVV10": -2.0, "optB88-vdW": -1.92, "BEEF-vdW": -1.87}, "tilt_of_each_tail_degrees": [66], "thickness_Å": 11.4, "gauche_bonds_within_the_cell's_tails": 0, "each_molecule's_bonds_to_the_face_Å": ["O–Sn 2.15, O–Sn 2.20"], "packings_relaxed_with_the_potential": 240, "DFT's_other_packings_above_it_eV_per_molecule": [0.03, 0.09]}], "between_the_densities": {"molecules_per_nm²_with_the_lowest_energy_per_molecule": {"rev-vdW-DF2": 2.33, "r²SCAN+rVV10": 2.33, "optB88-vdW": 2.33, "BEEF-vdW": 2.33}, "one_density_is_within_0.05_eV_of_the_lowest_in_every_method": true, "energy_of_each_added_molecule_eV": {"from 2.33 to 3.11 per nm²": {"rev-vdW-DF2": -3.4, "r²SCAN+rVV10": -3.5, "optB88-vdW": -4.2, "BEEF-vdW": -2.3}, "from 3.11 to 4.66 per nm²": {"rev-vdW-DF2": -2.3, "r²SCAN+rVV10": -2.5, "optB88-vdW": -3.1, "BEEF-vdW": -1.6}}, "note": "An added molecule's energy is a small difference between two layers, which magnifies their errors several times."}, "structure_of_one_layer": {"molecules_per_nm²": 3.11, "cell_Å": [[-9.087, 1.833, 0.0], [1.224, -7.332, 0.0], [0.0, 0.0, 60.0]], "atoms_Å": ["O -4.55 0.92 1.00 held", "Sn -2.62 -1.83 2.57 held", "Sn -2.01 -5.50 2.16 held", "O -2.03 0.10 2.29 held", "O -3.22 -3.77 2.29 held", "O -4.55 0.92 3.62 held", "O -2.62 -1.83 4.56 held", "Sn -4.55 0.92 5.63 held", "Sn -3.93 -2.75 5.90 held", "O -2.76 -4.42 5.74 held", "O -1.26 -6.58 5.75 held", "O -2.62 -1.83 7.17 held", "O -4.53 0.90 7.77", "Sn -2.62 -1.84 9.26", "Sn -2.00 -5.50 9.09", "O -2.05 0.14 9.24", "O -3.17 -3.82 9.13", "O -4.55 0.96 10.43", "O 0.04 -0.04 11.34", "Sn -4.55 0.89 12.50", "Sn -3.95 -2.81 12.67", "O -2.71 -4.49 12.74", "O -1.26 -6.62 12.56", "O -2.62 -1.83 13.98", "O -0.70 -4.58 1.00 held", "Sn -0.00 -0.00 2.57 held", "Sn 0.61 -3.67 2.16 held", "O -7.27 -3.56 2.29 held", "O -0.60 -1.94 2.29 held", "O -0.70 -4.58 3.62 held", "O -0.00 0.00 4.56 held", "Sn -0.70 -4.58 5.63 held", "Sn -1.31 -0.92 5.90 held", "O -0.14 -2.59 5.74 held", "O -7.72 -2.91 5.75 held", "O -0.00 -0.00 7.17 held", "O -0.68 -4.60 7.78", "Sn 0.01 -0.01 9.26", "Sn 0.62 -3.68 9.10", "O -7.30 -3.53 9.21", "O -0.56 -1.99 9.18", "O -0.72 -4.56 10.47", "O -5.17 -3.75 11.26", "Sn -0.67 -4.62 12.55", "Sn -1.29 -0.96 12.61", "O -0.08 -2.62 12.78", "O -7.70 -2.91 12.50", "O -0.04 0.04 14.01", "O -7.17 -0.92 1.00 held", "Sn -5.24 -3.67 2.57 held", "Sn -5.86 -0.00 2.16 held", "O -4.65 -1.73 2.29 held", "O -5.84 -5.60 2.29 held", "O -7.17 -0.92 3.62 held", "O -5.24 -3.67 4.56 held", "Sn -7.17 -0.92 5.63 held", "Sn -6.56 -4.58 5.90 held", "O -6.61 1.08 5.74 held", "O -5.10 -1.08 5.75 held", "O -5.24 -3.67 7.17 held", "O -7.16 -0.94 7.77", "Sn -5.23 -3.68 9.24", "Sn -5.85 -0.01 9.10", "O -4.67 -1.69 9.20", "O -5.81 -5.66 9.14", "O -7.19 -0.90 10.44", "O -2.56 -1.96 11.32", "Sn -7.11 -0.95 12.52", "Sn -6.49 -4.57 12.67", "O -6.61 1.04 12.52", "O -5.05 -1.10 12.35", "O -5.26 -3.64 13.95", "O -0.33 -5.01 14.64", "C -0.64 -4.28 15.69", "O -1.45 -3.33 15.69", "C 0.06 -4.65 16.98", "C 1.31 -5.52 16.88", "C 2.07 -5.54 18.21", "C 3.35 -6.37 18.19", "C 4.09 -6.31 19.53", "C 5.40 -7.10 19.56", "C 6.10 -7.02 20.92", "C 7.41 -7.81 20.96", "C 8.12 -7.75 22.31", "C 9.43 -8.53 22.34", "C 10.15 -8.48 23.68", "C 11.46 -9.29 23.70", "C 12.19 -9.23 25.04", "C 13.48 -10.04 25.07", "C 14.20 -9.98 26.41", "C 15.48 -10.82 26.45", "C 16.21 -10.76 27.79", "C 17.46 -11.64 27.83", "H -0.70 -5.11 17.63", "H 0.31 -3.68 17.46", "H 1.97 -5.15 16.08", "H 1.03 -6.56 16.61", "H 1.40 -5.92 19.01", "H 2.32 -4.50 18.49", "H 3.11 -7.42 17.94", "H 4.02 -6.01 17.38", "H 3.42 -6.69 20.33", "H 4.29 -5.25 19.78", "H 6.07 -6.71 18.77", "H 5.20 -8.15 19.31", "H 6.30 -5.97 21.17", "H 5.42 -7.41 21.70", "H 7.22 -8.86 20.70", "H 8.09 -7.42 20.18", "H 8.32 -6.69 22.58", "H 7.45 -8.13 23.10", "H 10.10 -8.15 21.55", "H 9.23 -9.59 22.07", "H 10.37 -7.43 23.94", "H 9.48 -8.86 24.48", "H 12.13 -8.91 22.90", "H 11.24 -10.34 23.44", "H 12.41 -8.17 25.29", "H 11.51 -9.60 25.84", "H 14.16 -9.67 24.27", "H 13.26 -11.09 24.82", "H 14.45 -8.93 26.66", "H 13.52 -10.33 27.21", "H 15.24 -11.87 26.21", "H 16.17 -10.47 25.65", "H 16.48 -9.72 28.02", "H 15.52 -11.08 28.60", "H 18.00 -11.56 28.79", "H 18.17 -11.35 27.03", "H 17.21 -12.70 27.67", "O -4.78 0.51 14.61", "C -5.58 -0.33 15.15", "O -6.66 -0.82 14.65", "C -5.20 -0.84 16.53", "C -3.77 -0.49 16.95", "C -3.27 -1.38 18.08", "C -1.79 -1.16 18.40", "C -1.25 -2.09 19.48", "C 0.24 -1.92 19.75", "C 0.79 -2.88 20.80", "C 2.29 -2.71 21.06", "C 2.84 -3.66 22.13", "C 4.33 -3.47 22.40", "C 4.87 -4.40 23.48", "C 6.36 -4.21 23.76", "C 6.89 -5.14 24.86", "C 8.38 -4.96 25.15", "C 8.89 -5.89 26.25", "C 10.38 -5.71 26.58", "C 10.88 -6.67 27.65", "C 12.36 -6.48 27.98", "H -5.33 -1.93 16.47", "H -5.95 -0.48 17.25", "H -3.72 0.58 17.25", "H -3.11 -0.60 16.08", "H -3.41 -2.44 17.79", "H -3.87 -1.23 19.00", "H -1.21 -1.32 17.47", "H -1.62 -0.11 18.70", "H -1.45 -3.14 19.19", "H -1.81 -1.93 20.42", "H 0.44 -0.88 20.07", "H 0.80 -2.05 18.81", "H 0.24 -2.74 21.75", "H 0.59 -3.92 20.49", "H 2.85 -2.86 20.12", "H 2.49 -1.66 21.37", "H 2.28 -3.50 23.07", "H 2.65 -4.70 21.83", "H 4.52 -2.42 22.69", "H 4.90 -3.64 21.46", "H 4.30 -4.23 24.42", "H 4.69 -5.45 23.19", "H 6.55 -3.16 24.05", "H 6.94 -4.38 22.83", "H 6.32 -4.97 25.79", "H 6.70 -6.19 24.57", "H 8.58 -3.91 25.43", "H 8.97 -5.14 24.22", "H 8.30 -5.72 27.17", "H 8.71 -6.94 25.96", "H 10.97 -5.85 25.65", "H 10.56 -4.66 26.90", "H 10.28 -6.53 28.57", "H 10.70 -7.71 27.32", "H 12.71 -7.20 28.74", "H 12.56 -5.46 28.36", "H 12.99 -6.63 27.08", "H -0.53 0.76 14.48", "H -2.15 -2.48 14.63"]}, "run_times": ["rev-vdW-DF2 relaxation of a molecule in VASP, with the learned potential PET-MAD-S choosing the steps, 2 runs (59 atoms): 527 to 528 s each on 32 vCPUs (AMD EPYC).", "single points of a molecule in VASP, in rev-vdW-DF2, optB88-vdW, BEEF-vdW (59 atoms): 360 s on 32 vCPUs (Intel Xeon).", "single points of a molecule in VASP, in r²SCAN+rVV10 (59 atoms): 431 s on 32 vCPUs (AMD EPYC).", "search over packings with the learned potential PET-MAD-S and D3, 12 runs (70 to 190 atoms): 993 to 3,251 s each on 32 vCPUs (AMD EPYC, Intel Xeon).", "rev-vdW-DF2 relaxation in VASP, with the learned potential PET-MAD-S choosing the steps, 12 runs (72 to 190 atoms): 897 to 8,693 s each on 32 vCPUs (AMD EPYC, Intel Xeon).", "rev-vdW-DF2 relaxation in VASP, with the learned potential PET-MAD-S choosing the steps, 4 runs (48 atoms): 809 to 1,185 s each on 16 vCPUs (AMD EPYC).", "single points in VASP, in rev-vdW-DF2, optB88-vdW, BEEF-vdW, 4 runs (72 to 190 atoms): 855 to 3,165 s each on 32 vCPUs (AMD EPYC).", "single points in VASP, in r²SCAN+rVV10, 5 runs (48 to 190 atoms): 1,484 to 7,619 s each on 32 vCPUs (AMD EPYC, Intel Xeon).", "single points in VASP, in rev-vdW-DF2, with spin, 3 runs (107 to 190 atoms): 1,150 to 2,193 s each on 32 vCPUs (AMD EPYC).", "single points in VASP, in rev-vdW-DF2, optB88-vdW, BEEF-vdW (48 atoms): 1,646 s on 16 vCPUs (AMD EPYC).", "search over packings with the learned potential PET-MAD-S and D3, 6 runs (59 to 107 atoms): 271 to 667 s each on 16 vCPUs (AMD EPYC, Intel Xeon)."]}